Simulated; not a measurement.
{"series": "Local modes of Ga_As–O_As in zinc-blende GaAs, by charge", "what_changes": "the charge", "about": "These values are gathered from the members' own records, and the series may have further members that aren't given here. A pair of members is compared in the methods that have both. The methods disagree on it if two put it in opposite orders, each by more than any stated margin, and it's otherwise too close to tell if one is within that margin. Signs are counted likewise. A percentage is null where the mean size is within the margin. Agreement between methods doesn't show that they're right.", "quantities": [{"quantity": "the harmonic wavenumber of the highest local vibrational mode of the defect's light atoms and their neighbours, in cm⁻¹", "methods_and_checks": ["Plane-wave PAW DFT in VASP, by finite displacements, in cells of 64 to 224 sites. Each method relaxes the defect itself, on one fixed lattice. A mode counts as local only outside the host's phonon bands, so a defect with none may still vibrate faster than one whose mode lies in a gap between them. Another method's value is for the mode that is highest in r²SCAN, though it may not be that method's own highest. It's r²SCAN's value times their ratio, which may be from a smaller cell or fewer k-points. A small v is a vacancy. For modes of heavier atoms, r²SCAN passed a check against 45 measured lines in semiconductors, with none in an oxide. It found no mode for one. Its harmonic values of the rest were 2.0% off on average and 9% at worst, and its changes between defects in one host were 8% off, with the right sign in 269 of the 270 that were over 3%. HSE06 was about 2% off, and PBEsol and RPBE 3 to 4% too low."], "members": [{"member": "-1", "note": "In r²SCAN it lies 37% above the host's phonon bands. The light atom with the largest share is O (92%), which is nearest to Ga at 2.02 Å and Ga at 2.03 Å.", "r²SCAN": 391.0, "HSE06": 391.0, "PBEsol": 381.0, "RPBE": 375.0}, {"member": "+1", "note": "In r²SCAN it lies 56% above the host's phonon bands. The light atom with the largest share is O (92%), which is nearest to Ga at 1.98 Å and Ga at 1.99 Å. Its spin is undecided. A small gap between its levels may soften it.", "r²SCAN": 444.0, "HSE06": 451.0, "PBEsol": 427.0, "RPBE": 416.0}], "agreement": {"margin": 10.0, "all methods": {"on_each_member's_sign": {"agree": 2, "disagree": 0}, "on_each_pair's_order": {"agree": 1, "disagree": 0}}, "HSE06 against r²SCAN": {"on_each_member's_sign": {"agree": 2, "disagree": 0}, "on_each_pair's_order": {"agree": 1, "disagree": 0}, "mean_difference": 3.5, "mean_absolute_difference_as_percent_of_the_mean_size": 0.8, "mean_absolute_difference_in_changes_between_members_as_percent_of_their_mean_size": 13.2}, "PBEsol against r²SCAN": {"on_each_member's_sign": {"agree": 2, "disagree": 0}, "on_each_pair's_order": {"agree": 1, "disagree": 0}, "mean_difference": -13.5, "mean_absolute_difference_as_percent_of_the_mean_size": 3.2, "mean_absolute_difference_in_changes_between_members_as_percent_of_their_mean_size": 13.2}, "RPBE against r²SCAN": {"on_each_member's_sign": {"agree": 2, "disagree": 0}, "on_each_pair's_order": {"agree": 1, "disagree": 0}, "mean_difference": -22.0, "mean_absolute_difference_as_percent_of_the_mean_size": 5.3, "mean_absolute_difference_in_changes_between_members_as_percent_of_their_mean_size": 22.6}}}]}